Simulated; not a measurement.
{"formula": "BaAtCl", "space_group": "Pnma", "property": "orbital make-up of the electronic states", "method": {"name": "r²SCAN+rVV10, with Löwdin's projections of the states", "program": "our DFT code", "known_error": "In our tests on 61 crystals, our DFT code and VASP agreed within 0.05 eV on a centre and 1 point on a share nine times in ten, but another choice of orbitals often changes a share by 10 to 60% of itself, and typically moves a centre by 0.1 eV, or by 0.3 for an early metal's d and 0.7 for a metal's p."}, "notes": ["Our DFT code projects the states on free atoms' orbitals, made orthogonal by Löwdin's method, and our own script averages over energy, so counts and shares are approximate.", "A shell's centre is the mean energy of the middle 80% of its filled states, over all its element's atoms, and its marks are the means around their 10% and 90% points. Its count includes its share of the bonds, so a formally empty shell has one too.", "Energies are from the valence-band top, and states are counted down to −17 eV. A shell may have gaps between its marks, so its centre is a mean and needn't be a level. Weight in a distant band can pull a mark far out, and the centre too.", "The shares of the highest filled and the lowest empty state are means over any states that are degenerate with them. Those within 0.3 eV can differ, since a flatter band nearby can outweigh that state.", "The rest of the states lies in shells that aren't named, such as most elements' outer s, or in no orbital, as between the atoms. Most metals' empty p shells aren't projected on, so their neighbours' counts and shares take in part of that weight.", "The empty d shell of Ba is projected on for the shares, and not for the counts.", "The d shell of Ba is wide enough to take in part of the neighbours' states, so its weight in the filled states can be too high.", "These states are calculated without spin–orbit coupling, which would split At 6p and Ba 5p.", "The remaining notes are on the crystal's structure and ground state.", "Nearly all the compounds of At from which the hull is built are copies of like elements' compounds, so a missing competing phase is likelier than usual.", "Spin–orbit coupling, left out unless a result names it, is strong in At. In our r²SCAN tests it raised four astatides' formation energies by 0.2 eV per At atom, lowered KAtF₄'s by as much, and narrowed the astatides' gaps by up to 0.9 eV.", "The gap in r²SCAN+rVV10 is typically 20 to 30% too narrow, by our tests.", "With spin–orbit coupling a gap in r²SCAN+rVV10 is usually too narrow, so it needn't be nearer the real one than the gap without."], "values": {"filled_shells": {"Ba 5p": {"electrons_per_atom": 6.0, "centre_eV": -12.05, "lower_mark_eV": -12.3, "upper_mark_eV": -11.8}, "At 6p": {"electrons_per_atom": 5.7, "centre_eV": -1.03, "lower_mark_eV": -2.5, "upper_mark_eV": -0.3}, "Cl 3p": {"electrons_per_atom": 5.8, "centre_eV": -2.57, "lower_mark_eV": -3.1, "upper_mark_eV": -1.4}}, "shares_within_0.3_eV_of_the_valence_band_top_percent": {"At 6p": 85, "Cl 3p": 10, "Ba 5d": 4, "the rest": 2}, "shares_within_0.3_eV_of_the_conduction_band_bottom_percent": {"Ba 5d": 79, "At 6p": 1, "Cl 3p": 1, "the rest": 18}, "shares_of_the_highest_filled_state_percent": {"At 6p": 81, "Cl 3p": 15, "Ba 5d": 2, "the rest": 1}, "shares_of_the_lowest_empty_state_percent": {"Ba 5d": 79, "Cl 3p": 1, "the rest": 20}}, "structure": {"cell": {"a": 8.683, "b": 5.061, "c": 9.768}, "sites": [["Ba", "4c", 0.2124, 0.25, 0.1173], ["At", "4c", 0.4791, 0.25, 0.8283], ["Cl", "4c", 0.354, 0.25, 0.4323]], "relaxed_in": "r²SCAN+rVV10", "starting_structure": "a guess, made by putting other elements into another crystal's structure, with its cell estimated from like compounds, by learned potentials and a fit to DFT's volumes"}, "ground_state": {"method": "r²SCAN+rVV10", "program": "our DFT code", "energy_above_hull_meV_per_atom": 0, "magnetic_order": "none"}, "notes_on_the_results": {"notes": ["The highest energy at which Ba 5p holds most of the states is −11.71 eV, and the next band begins 8.40 eV above that."]}, "run_times": {"this_property": ["Our DFT code, r²SCAN+rVV10 single point with density of states, 2 runs (12 atoms, 45 k-points, 462-point k-mesh for the density of states): 51 to 64 s each on 16 vCPUs (Intel Xeon).", "Of these, the runs added for the analysis of the shells (methods run: r²SCAN+rVV10) used 14 vCPU-minutes.", "Of these, the runs added for the analysis of the band edges (methods run: r²SCAN+rVV10) used 17 vCPU-minutes.", "A calculation may also rest on runs that weren't added for it."]}}